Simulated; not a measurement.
{"reaction": "Rh(Me-amd)(CO)2 + PH3 → Rh(PH2)(CO)2 + HMe-amd", "what": "Protolysis in the gas: the PH2 of PH3 takes the place of Me-amd on Rh, and that leaves with its H.", "abbreviations": {"HMe-amd": "N,N'-dimethylacetamidine, C4H10N2", "Me-amd": "N,N'-dimethylacetamidinate, C4H9N2"}, "about": "One reaction of two uncharged molecules in the gas. The first is a precursor for atomic layer or chemical vapour deposition, a fragment of one or the product of its earlier exchanges, and the other a co-reactant, etchant, by-product or radical that it may meet. Such reactions run where doses overlap, and are only analogues of those on a surface. The reaction was listed by rule, so the same pair may react faster in another way, and its molecules may never have been made. Each is taken as a monomer, though some, such as BH3 and many of Al's, dimerise. Formulas show which atoms are joined, and no multiple bonds.", "method": {"program": "PySCF 2.15.1, in Gaussian basis sets with density fitting. Elements beyond Kr have scalar-relativistic core potentials, and lighter ones no relativity.", "search": "The learned potential OrbMol-v2 searched each molecule's shapes, conformers and spins. It sought the path from random guesses with the bonds half made, and by drawing the free molecules together, and followed each saddle down on both sides. Isomers of one complex are taken to interconvert freely.", "structures": "The lowest few forms of each molecule and the lowest path's saddles were relaxed in ωB97X-D3(BJ), in def2-TZVP with def2-SVP on C and H. So were that path's intermediates, and the reactants' complex and the deepest one where the potential binds them by over 34 kJ/mol, in one whole spin. That functional also gave the harmonic vibrations (by finite differences), the dipoles, the Mayer bond orders and the Hirshfeld charges, whose free atoms are spherical, spin-restricted Hartree–Fock ones.", "energies": "Single points on those structures in def2-TZVPD, with no counterpoise correction. ωB97M-V is the main method, and each molecule has the spin that is lowest in it. Open shells are unrestricted, and so is a singlet saddle, pair's complex or molecule with a partly filled d shell, where ωB97X-D3(BJ) finds that lower. Those states were tested for stability only in that functional, from which the others start. The d⁰ molecules of Cr, Ru and Os were tested too, unless a doubt says otherwise, but are taken as open shells only where all four functionals prefer that by 8 kJ/mol or more, since exact exchange favours it. Other singlet molecules are restricted and untested. r²SCAN has no exact exchange, and usually puts barriers too low. Spin–orbit coupling is left out, but for the levels of free O, OH and halogen atoms, which are from separate first-order PBE0 runs in our DFT code.", "thermal_terms": "Ideal gases at 1 bar, of rigid rotors with unscaled harmonic vibrations, each in one conformer. The entropy of modes under about 100 cm⁻¹ is damped by Grimme's formula. All the methods share these terms.", "rates": "Transition-state theory from the free reactants over each saddle, with Eckart's tunnelling. That is in series with their meeting, as hard spheres 5 Å across, and with the products' parting, by detailed balance with such a meeting (or for a single product, with its falling apart at kT/h). They're forward rates, in the limit of high pressure, with any complex in a steady state. An error of 10 kJ/mol changes one eightfold at 300 °C. The shared entropies' error can be tenfold too, and isn't in the spread."}, "known_errors": ["Against measurements on small molecules, ωB97M-V missed three of our five marks. Its reaction enthalpies are off by 7 kJ/mol on average (8%) in 27 cases with no transition metal, which passed, and by 20 (24%) in 14 with one, which missed. Its 16 rates of abstraction are off threefold on average, which passed. Its 12 other rates are off twentyfold, and their changes between like cases by 106%, which missed. The worst are its only two of transition metals: Ti(NMe2)4 with NH3 is ten million times too slow, for no known reason, and Fe(CO)4 with H2, which changes spin, 20,000 times too fast. Its 20 activation energies are off by 7 kJ/mol (42%), which missed. In that order CCSD(T), which lacks that Ti case, is off by 6%, 16%, elevenfold, eightfold and 21%. Four more cases have no calculated rate. Nearly all the rates are of silanes and germanes, and none is of Mo, W, Ru, Rh or Ir, nor of an exchange between centres, a silylation, an addition to an oxo or a transfer of O.", "In 47 random cases with a rate, most of them small, a separate search from other random starts gave one over ten times higher in 1 (2%), by 300,000 times, and over ten times lower in 2.", "DFT refines only the potential's lowest saddle for a stage, unless that fails. "], "molecules": {"Rh(Me-amd)(CO)2": {"spin": "singlet", "reacting_bonds": ["Rh–N 2.07 Å, order 0.47; summed over that group's 2 donor atoms, 0.93"], "charges_e": ["Rh +0.22"], "dipole_D": 3.68, "symmetry_number": 1}, "PH3": {"spin": "singlet", "reacting_bonds": ["H–P 1.42 Å, order 0.98"], "dipole_D": 0.72, "symmetry_number": 3}, "Rh(PH2)(CO)2": {"spin": "singlet", "reacting_bonds": ["Rh–P 2.27 Å, order 0.99"], "charges_e": ["Rh +0.16"], "dipole_D": 1.12, "symmetry_number": 1}, "HMe-amd": {"spin": "singlet", "reacting_bonds": ["H–N 1.00 Å, order 0.97"], "dipole_D": 2.53, "symmetry_number": 1}}, "reaction_enthalpy_at_298_K_kJ_mol": {"ωB97M-V": 89.6, "PW6B95-D3(BJ)": 81.2, "PBE0-D3(BJ)": 79.0, "r²SCAN-D4": 88.9, "range": "10.6 kJ/mol, 13% of their mean size", "signs": "agree"}, "of_which_zero_point_kJ_mol": 8.1, "reaction_entropy_at_298_K_J_mol_K": 47.3, "ωB97M-V_reaction_free_energy_at_1_bar_kJ_mol": {"100 °C": 71.2, "200 °C": 65.4, "300 °C": 59.3, "400 °C": 53.1}, "paths": [{"whole_spin": "singlet", "tries": 216, "path": "The lowest found. A lower one may exist.", "stages": [{"saddle_between": "the reactants' complex and the products' complex, by descents on the potential, whose saddle is like this one", "imaginary_mode_cm-1": "832i", "enthalpy_over_the_free_reactants_at_298_K_kJ_mol": {"ωB97M-V": 35.6, "PW6B95-D3(BJ)": 33.8, "PBE0-D3(BJ)": 16.1, "r²SCAN-D4": 22.2, "range": "19.5 kJ/mol, 72% of their mean size", "signs": "agree"}, "of_which_zero_point_kJ_mol": 1.6, "entropy_at_298_K_J_mol_K": -161.8, "parting": ["Rh–N 2.09 Å, order 0.36; summed over that group's 2 donor atoms, 0.39", "H–P 1.53 Å, order 0.77"], "forming": ["Rh–P 2.32 Å, order 0.74", "H–N 1.56 Å, order 0.18"], "charge_on_the_first_reactants_atoms_e": -0.1, "structure_Å": "Rh 0.00 0.00 0.00; C 1.47 0.06 2.61; H 2.20 -0.24 1.84; H 1.99 0.76 3.29; H 1.21 -0.85 3.19; N 0.32 0.66 1.96; C -0.54 1.40 2.68; C -0.35 1.47 4.19; H 0.46 2.18 4.43; H -0.07 0.50 4.60; H -1.26 1.81 4.69; N -1.50 2.06 2.08; C -2.43 2.89 2.82; H -3.09 2.30 3.48; H -1.94 3.67 3.44; H -3.09 3.40 2.10; C -0.17 -0.44 -1.80; O -0.26 -0.68 -2.91; C -0.33 -1.78 0.64; O -0.57 -2.81 1.05; P 0.10 2.28 -0.40; H -0.88 2.56 0.73; H 1.34 2.90 -0.14; H -0.24 2.87 -1.64"}], "lowest_complexes_found": [{"what": "the products' complex", "enthalpy_over_the_free_reactants_at_298_K_kJ_mol": {"ωB97M-V": -73.5, "PW6B95-D3(BJ)": -72.3, "PBE0-D3(BJ)": -83.0, "r²SCAN-D4": -75.2, "range": "10.7 kJ/mol, 14% of their mean size", "signs": "agree"}, "entropy_at_298_K_J_mol_K": -144.2, "parting": ["Rh–N 2.12 Å, order 0.33", "H–P 2.97 Å, order 0.00"], "forming": ["Rh–P 2.36 Å, order 0.86", "H–N 1.01 Å, order 0.94"], "other_bonds_between_the_two": ["C–P 2.93 Å, order 0.13"], "charge_on_the_first_reactants_atoms_e": 0.15}]}], "rates": {"°C": [100, 200, 300, 400], "log10_rate_constant_cm3_per_molecule_and_s": {"ωB97M-V": [-20.0, -18.6, -17.8, -17.1], "PW6B95-D3(BJ)": [-19.6, -18.4, -17.6, -17.0], "PBE0-D3(BJ)": [-18.1, -16.5, -16.0, -15.6], "r²SCAN-D4": [-19.4, -17.2, -16.5, -16.1], "range": [1.9, 2.1, 1.8, 1.5]}, "ωB97M-V_log10_chance_per_collision": [-10.6, -9.3, -8.5, -7.9], "ωB97M-V_limited_at_300_°C_by": "a saddle", "ωB97M-V_tunnelling_factor_at_the_highest_saddle": [1.0, 1.0, 1.0, 1.0]}, "run_times": ["search over shapes, conformers and spins, with the learned potential OrbMol-v2, 4 runs (4 to 20 atoms): 14 to 113 s each on 4 vCPUs (AMD EPYC, Intel Xeon).", "ωB97X-D3(BJ) relaxations and vibrations, and single points in four functionals, in PySCF, 2 runs (8 to 20 atoms): 1,319 to 2,421 s each on 16 vCPUs (AMD EPYC).", "ωB97X-D3(BJ) relaxations and vibrations, and single points in four functionals, in PySCF (4 atoms): 21 s on 4 vCPUs (AMD EPYC).", "ωB97X-D3(BJ) relaxations and vibrations, and single points in four functionals, in PySCF (16 atoms): 518 s on 8 vCPUs (Intel Xeon).", "search for a reaction's path, with the learned potential OrbMol-v2, 2 runs (24 atoms): 775 to 2,422 s each on 16 vCPUs (AMD EPYC).", "ωB97X-D3(BJ) saddle search and vibrations, and single points in four functionals, in PySCF (24 atoms): 2,852 s on 16 vCPUs (AMD EPYC).", "ωB97X-D3(BJ) relaxation of a complex, its vibrations, and single points in four functionals, in PySCF (24 atoms): 3,377 s on 16 vCPUs (AMD EPYC)."]}